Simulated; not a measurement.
{"material": "Amm2 BaTiO₃(100) on Fd-3m MgAl₂O₄(100)", "family": "junctions of semiconductors and insulators", "design": {"substrate": "MgAl2O4", "film": "BaTiO3 Amm2", "fit": 1}, "method": "One abrupt interface between two stoichiometric slabs in vacuum, at 0 K, with the film strained to the substrate. Indices are on the axes of each space group's standard setting. Each crystal was relaxed beforehand in r²SCAN+rVV10 in VASP. The learned potential PET-MAD ranked its faces and endings, and with D3 chose the arrangement, and but for magnetic metals and some other magnets set the film's thinning and inner displacements and each slab's far face, which DFT holds as they are. r²SCAN+rVV10 in our DFT code (PAW, 480 eV, dipole correction) relaxed up to 6 Å on each side of the interface, and the same atoms of each slab alone, for up to three pairs of endings. The values are those of the pair with the highest work of separation less the cost of its two cuts, which is the potential's less what the bare slabs gain in DFT. That pair's bare substrate is then looked up in a table, made once beforehand, of the slabs that this library's calculations relaxed for the same cut of that face. The lowest in the same cell and on the same k-mesh is taken, unless one on another mesh, or in a smaller cell that tiles this one, is clearly lower. Any with more paired anions is passed over. The table's slab is run as it stands, in this cell and on this k-mesh, and here it's 0.81 J/m² lower than the search's own. So the work of separation, the substrate's bare levels and the dipole are that slab's. The bare film is the search's own, and may not be its lowest. The field that carries the joined cell's band edges to the interface is still fitted with the search's own slab. Band edges are those of the unstrained bulk crystals in HSE06, plus any spin–orbit shift, lined up by the atoms' potentials in each slab's middle, and followed to the interface along any field there. The spin–orbit shifts of BaTiO₃ are from r²SCAN in VASP.", "check_against_measurements": {"summary": "The valence offsets were compared with published measurements on 103 pairs, whatever face was measured, and the conduction offsets on 40, many of them derived from measured gaps. They were 0.91 and 0.93 eV off (root mean square). Half of the valence offsets were within 0.38 eV, but 19 missed by over 1 eV, and the worst by 3.9 eV. Sorted afterwards, those with a face that is said to be made neutral by a partly filled plane, or with a warning of a field, did no better than predicting no change, and those with a gap of over 6 eV were about 1.2 eV off. The work and the dipole are unchecked. About a fifth of the library was added after this comparison: most of its magnets, ordered alloys and semimetals, every crystal of over 24 atoms, and those with Pr, Nd or a noble gas.", "properties": {"valence offset": {"bar": "missed, with a mean error in a change of 0.92 eV, against a bar of 0.35 and 1.76 for predicting no change", "least_change_taken_as_resolved": "0.95 eV"}, "conduction offset": {"bar": "missed, with a mean error in a change of 0.70 eV, against a bar of 0.35 and 1.42 for predicting no change", "least_change_taken_as_resolved": "0.95 eV"}}}, "known_limit": "Our DFT code often warns that a k-mesh, which is shifted off Γ, lacks the crystal's symmetry. For 107 bulk crystals with that warning, the HSE06 gaps were within 0.1 eV of VASP's. Its effect on the slabs is untested.", "warnings": ["Nothing tests how far the two crystals would react in time, or whether this interface could be grown. Other faces, endings or oxygen contents can give very different values."], "caution": "Some of these results are doubtful; see the notes after them.", "substrate": {"formula": "MgAl2O4", "space_group": "Fd-3m", "lattice_lengths_A": [8.062, 8.062, 8.062], "face": "(100)", "cells_in_the_ending": 1, "outer_planes_before_relaxing": "AlO₂, Mg at 1.1 Å, Al₂O₄ at 2.1 Å (the cut goes through a plane of Al₂O₄, and leaves it partly filled, with AlO₂)", "on_the_relaxed_bare_face": "each element's outermost atom lies at a depth of 0.0 Å for O, 1.0 Å for Al and 1.2 Å for Mg", "hse06_gap_eV": 7.27, "r2scan_rvv10_gap_without_spin_orbit_coupling_eV": 6.22, "spin_orbit_coupling_included": false, "bare_ionisation_energy_eV": 8.99, "bare_electron_affinity_eV": 1.72}, "film": {"formula": "BaTiO3", "space_group": "Amm2", "lattice_lengths_A": [3.972, 5.668, 5.683], "face": "(100)", "cells_in_the_ending": 1, "outer_planes_before_relaxing": "TiO₂, BaO at 2.0 Å", "on_the_relaxed_bare_face": "each element's outermost atom lies at a depth of 0.0 Å for O, 0.1 Å for Ti and 1.9 Å for Ba", "note": "The lattice lengths are the unstrained crystal's, and the bare levels the strained film's.", "hse06_gap_eV": 3.52, "r2scan_rvv10_gap_without_spin_orbit_coupling_eV": 2.44, "spin_orbit_coupling_included": true, "bare_ionisation_energy_eV": 7.48, "bare_electron_affinity_eV": 3.96}, "fit": "2 cells of BaTiO₃(100) on 1 of MgAl₂O₄(100), with [001] along [011], in 32.5 Å² and 113 atoms; the film is strained by +0.6% and +0.3% in the plane and +0.0% along its normal", "values": {"valence_offset_eV": null, "conduction_offset_eV": null, "work_of_separation_J_per_m2": null, "shortest_distance_across_A": null, "interface_dipole_eV": null, "alignment": null}, "standard_errors": {}, "definitions": {"valence_offset_eV": "The film's valence edge less the substrate's.", "conduction_offset_eV": "The film's conduction edge less the substrate's.", "work_of_separation_J_per_m2": "The energy to part the interface into two relaxed slabs, with the film still strained.", "shortest_distance_across_A": "The shortest distance between an atom of the substrate and one of the film.", "interface_dipole_eV": "How far joining raises the film's levels against the substrate's, from where a common vacuum level puts them."}, "search": ["MgAl₂O₄ ends, before relaxing and in one cell of its face, in AlO₂, Mg at 1.1 Å, Al₂O₄ at 2.1 Å (the cut goes through a plane of Al₂O₄, and leaves it partly filled, with AlO₂)", "BaTiO₃ ends, before relaxing and in one cell of its face, in TiO₂, BaO at 2.0 Å"], "other_endings": null, "bonding": null, "structure": {"cell_A": [[5.7, 0.0, 0.0], [0.0, 5.7, 0.0], [0.0, 0.0, 51.2]], "symbols": "O Al O Mg O O Al Al O O Mg O O Al Al O O Mg O O Al Al O O Mg O O Al Al O O Mg O O Al Al O O Mg O O Al Al O O Mg O O Al Al O O Mg O O Al Al O O Mg O Al O Ba O Ti O O Ba O Ti O O Ba O Ti O O Ba O Ti O O Ba O Ti O O Ba O Ti O O Ba O Ti O O Ba O Ti O O Ba O Ti O O Ba O Ti O O", "substrate_atoms": 63, "positions_from_the_learned_potential_A": [[1.28, 3.2, 6.53], [5.66, 3.94, 7.17], [4.09, 4.57, 7.08], [2.75, 3.1, 7.7], [5.61, 1.12, 8.78], [0.09, 4.37, 8.91], [4.18, 5.61, 8.82], [1.35, 0.05, 9.14], [2.71, 4.44, 9.15], [2.79, 1.27, 8.88], [0.01, 2.7, 9.95], [1.56, 0.08, 10.94], [4.09, 0.01, 10.82], [2.87, 1.45, 10.97], [2.83, 4.28, 10.99], [4.12, 2.85, 11.07], [1.57, 2.84, 11.09], [5.64, 5.7, 11.99], [2.85, 4.12, 12.88], [2.85, 1.58, 12.88], [1.43, 2.85, 12.99], [4.28, 2.85, 12.99], [0.0, 1.58, 13.1], [5.7, 4.12, 13.1], [2.85, -0.0, 14.0], [4.43, 2.85, 14.9], [1.27, 2.85, 14.9], [-0.0, 4.28, 15.01], [-0.0, 1.43, 15.01], [1.27, -0.0, 15.11], [4.43, -0.0, 15.11], [2.85, 2.85, 16.01], [5.7, 1.27, 16.91], [5.7, 4.43, 16.91], [4.28, -0.0, 17.02], [1.43, -0.0, 17.02], [2.85, 4.43, 17.13], [2.85, 1.27, 17.13], [5.7, 2.85, 18.03], [1.58, -0.0, 18.93], [4.12, -0.0, 18.93], [2.85, 1.43, 19.04], [2.85, 4.28, 19.04], [4.12, 2.85, 19.15], [1.58, 2.85, 19.15], [5.7, 5.64, 20.03], [2.85, 4.13, 20.97], [2.86, 1.57, 20.94], [1.43, 2.84, 21.03], [4.27, 2.87, 21.05], [5.67, 1.57, 21.08], [0.01, 4.08, 21.19], [2.91, 0.02, 22.12], [4.43, 2.78, 23.06], [1.27, 2.74, 22.89], [0.02, 4.21, 23.17], [5.65, 1.33, 22.87], [1.29, 0.08, 23.27], [4.55, 5.62, 23.12], [2.75, 2.7, 24.16], [0.7, 4.08, 24.93], [1.62, 5.59, 25.1], [2.89, 1.08, 25.08], [0.49, 1.06, 44.62], [3.24, 1.06, 44.67], [3.38, 1.06, 42.78], [4.67, 2.46, 42.77], [4.67, 5.35, 42.77], [0.49, 1.06, 40.74], [3.24, 1.06, 40.74], [3.43, 1.07, 38.78], [4.65, 2.43, 38.78], [4.64, 5.36, 38.78], [0.49, 1.06, 36.79], [3.24, 1.06, 36.79], [3.43, 1.07, 34.81], [4.65, 2.43, 34.81], [4.64, 5.36, 34.81], [0.49, 1.06, 32.82], [3.24, 1.06, 32.82], [3.43, 1.06, 30.84], [4.65, 2.46, 30.85], [4.65, 5.37, 30.85], [0.52, 1.01, 28.84], [3.27, 1.08, 28.87], [3.5, 1.04, 26.92], [4.68, 2.51, 26.82], [4.67, 5.41, 26.91], [3.34, 3.91, 44.62], [0.39, 3.91, 44.67], [0.53, 3.91, 42.78], [1.82, 5.31, 42.77], [1.82, 2.5, 42.77], [3.34, 3.91, 40.74], [0.39, 3.91, 40.74], [0.58, 3.92, 38.78], [1.8, 5.28, 38.78], [1.79, 2.51, 38.78], [3.34, 3.91, 36.79], [0.39, 3.91, 36.79], [0.58, 3.92, 34.81], [1.8, 5.28, 34.81], [1.79, 2.51, 34.81], [3.34, 3.91, 32.82], [0.39, 3.91, 32.82], [0.57, 3.9, 30.85], [1.8, 5.29, 30.84], [1.8, 2.52, 30.84], [3.31, 3.92, 28.82], [0.36, 3.91, 28.87], [0.46, 3.73, 26.93], [1.78, 5.37, 26.86], [1.79, 2.57, 27.0]], "relaxed_positions_A": [[1.28, 3.2, 6.53], [5.66, 3.94, 7.17], [4.09, 4.57, 7.08], [2.75, 3.1, 7.7], [5.61, 1.12, 8.78], [0.09, 4.37, 8.91], [4.18, 5.61, 8.82], [1.35, 0.05, 9.14], [2.71, 4.44, 9.15], [2.79, 1.27, 8.88], [0.01, 2.7, 9.95], [1.56, 0.08, 10.94], [4.09, 0.01, 10.82], [2.87, 1.45, 10.97], [2.83, 4.28, 10.99], [4.12, 2.85, 11.07], [1.57, 2.84, 11.09], [5.64, 5.7, 11.99], [2.85, 4.12, 12.88], [2.85, 1.58, 12.88], [1.43, 2.85, 12.99], [4.28, 2.85, 12.99], [0.0, 1.58, 13.1], [5.7, 4.12, 13.1], [2.85, 0.0, 14.0], [4.43, 2.85, 14.9], [1.27, 2.85, 14.9], [0.0, 4.28, 15.01], [0.0, 1.43, 15.01], [1.27, 0.0, 15.11], [4.43, 0.0, 15.11], [2.85, 2.85, 16.01], [5.7, 1.27, 16.91], [5.7, 4.43, 16.91], [4.28, 0.0, 17.02], [1.43, 0.0, 17.02], [2.85, 4.43, 17.13], [2.85, 1.27, 17.13], [5.7, 2.85, 18.03], [1.58, 0.0, 18.93], [4.12, 0.0, 18.93], [2.85, 1.43, 19.04], [2.85, 4.28, 19.04], [4.12, 2.85, 19.15], [1.58, 2.85, 19.15], [5.7, 5.64, 20.04], [2.85, 4.13, 20.97], [2.86, 1.57, 20.95], [1.43, 2.84, 21.04], [4.26, 2.87, 21.06], [5.67, 1.56, 21.08], [0.01, 4.08, 21.19], [2.91, 0.02, 22.14], [4.43, 2.78, 23.06], [1.28, 2.73, 22.91], [0.03, 4.2, 23.18], [5.65, 1.33, 22.88], [1.28, 0.07, 23.28], [4.56, 5.62, 23.13], [2.75, 2.72, 24.2], [0.7, 4.08, 24.95], [1.6, 5.6, 25.12], [2.88, 1.07, 25.09], [0.49, 1.04, 44.63], [3.24, 1.04, 44.68], [3.38, 1.04, 42.79], [4.67, 2.44, 42.78], [4.67, 5.34, 42.78], [0.48, 1.05, 40.75], [3.24, 1.04, 40.75], [3.42, 1.05, 38.79], [4.65, 2.42, 38.79], [4.63, 5.34, 38.79], [0.48, 1.05, 36.8], [3.24, 1.04, 36.8], [3.42, 1.05, 34.82], [4.65, 2.42, 34.82], [4.63, 5.34, 34.82], [0.48, 1.05, 32.83], [3.24, 1.04, 32.83], [3.42, 1.05, 30.86], [4.65, 2.44, 30.86], [4.65, 5.36, 30.87], [0.5, 1.0, 28.86], [3.27, 1.06, 28.88], [3.49, 1.02, 26.94], [4.68, 2.5, 26.84], [4.66, 5.39, 26.91], [3.34, 3.9, 44.63], [0.39, 3.89, 44.68], [0.53, 3.89, 42.79], [1.82, 5.3, 42.78], [1.82, 2.49, 42.78], [3.33, 3.9, 40.75], [0.39, 3.89, 40.75], [0.57, 3.9, 38.79], [1.8, 5.27, 38.79], [1.78, 2.49, 38.79], [3.33, 3.9, 36.8], [0.39, 3.89, 36.8], [0.57, 3.9, 34.82], [1.8, 5.27, 34.82], [1.78, 2.49, 34.82], [3.33, 3.9, 32.83], [0.39, 3.89, 32.83], [0.55, 3.89, 30.86], [1.8, 5.28, 30.85], [1.79, 2.5, 30.85], [3.29, 3.91, 28.83], [0.36, 3.9, 28.88], [0.45, 3.71, 26.94], [1.77, 5.37, 26.87], [1.78, 2.56, 27.01]], "largest_force_eV_per_A": 0.021}, "notes_on_the_results": {"warnings": ["MgAl₂O₄'s bare levels, and so the dipole, are those of its partly filled plane, and may be far from a real surface's. So may the line-up, where the crystals hardly bond.", "In the slab of BaTiO₃, the elements' potentials have shifted from the bulk's by amounts that differ by 0.25 eV, and their mean places its edges.", "Alone, the slab of MgAl₂O₄ has rearranged, moving an atom of O by 2.8 Å. Its bare levels are that slab's, and the work is measured against it.", "The method joins the film to the table's slab again only where under 0.5 J/m² of work is left, so this joined cell is the search's own, and may not be the lowest. A lower one would have a higher work, and could have another line-up and dipole.", "The comparison with measurements had each search's own bare slabs and joined cell, so it doesn't test a work that is found this way."], "why_null": "Values of valence_offset_eV, conduction_offset_eV, work_of_separation_J_per_m2, shortest_distance_across_A, interface_dipole_eV, alignment, other_endings and bonding that aren't known to be sound are left out."}, "run_times": ["structure search with the learned potential PET-MAD and D3 (113 atoms): 381 s on 16 vCPUs (AMD EPYC).", "r²SCAN+rVV10 potentials and edges of a bulk crystal in our DFT code, 2 runs (5 to 14 atoms): 4 to 17 s each on 16 vCPUs (AMD EPYC, Intel Xeon).", "HSE06 band edges of a bulk crystal in our DFT code, 2 runs (5 to 14 atoms): 11 to 19 s each on 16 vCPUs (Intel Xeon).", "r²SCAN+rVV10 relaxation of a slab in our DFT code, 5 runs (50 to 113 atoms): 46 to 342 s each on 16 vCPUs (AMD EPYC, Intel Xeon).", "r²SCAN+rVV10 single point of a slab in our DFT code, 5 runs (50 to 113 atoms): 17 to 117 s each on 16 vCPUs (AMD EPYC).", "r²SCAN+rVV10 single point of the table's slab in our DFT code (63 atoms): 21 s on 16 vCPUs (AMD EPYC).", "HSE06 band edges of MgAl₂O₄, at listed points and over the zone, in our DFT code (14 atoms): 17 s on 16 vCPUs (AMD EPYC).", "HSE06 band edges of BaTiO₃, at listed points and over the zone, in our DFT code (5 atoms): 12 s on 16 vCPUs (Intel Xeon)."]}